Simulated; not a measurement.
{"series": "Wet etching by H₂O₂ with HCl, as an oxidant, with 3 further water molecules: SiH₂(OH) bound to a dopant", "what_changes": "the group that leaves", "about": "These values are gathered from the members' own records, and the series may have further members that aren't given here. A pair of members is compared in the methods that have both. The methods disagree on it if two put it in opposite orders, each by more than any stated margin, and it's otherwise too close to tell if one is within that margin. Signs are counted likewise. A percentage is null where the mean size is within the margin. Agreement between methods doesn't show that they're right.", "quantities": [{"quantity": "the free-energy barrier at 25 °C, in kJ/mol, as the largest rise from the separate reactants, their complex or an intermediate", "methods_and_checks": ["Each cluster is a free molecule, whose name gives the bond that breaks after a dash, or as atoms 1 and 2 of its SMILES, and one step's rate isn't a film's etch rate. The functionals' values are def2-TZVPD single points by PySCF 2.15.1, in SMD water unless another continuum is named, on B3LYP-D4's structures, which a learned potential proposed, and with B3LYP-D4's vibrations. Any CCSD(T) is Psi4 1.11's DLPNO, with MP2's correction to the basis limit and ωB97M-V's solvation. The separate reactants are the cluster alone, and the etchant with its waters, each at 1 mol/L but for water, which is pure. Every method's barrier is along the path whose top is the lowest found by ωB97M-V, though it may start from a minimum beside that path, and every method's highest free energy is on that same path, which needn't be the lowest by the other methods. These calculations missed their check against measurements. ωB97M-V's barriers are 13 kJ/mol (17%) off on average for molecules in water, and order 49 of 53 clearly different pairs rightly, but its differences are about as far off as the measured ones are large. Against films' etch rates it's 27 kJ/mol (30%) off for Si, Ge and their compounds, and 44 (54%) too low for metals' oxides. It orders only 24 of 35 clear pairs of films rightly, and wrongly makes nitride faster than silica in dilute HF, and Ge slower than Si in H₂O₂.", "In our oxidations by peroxides, ωB97M-V is on average 14 kJ/mol (about 12% of the barrier) above CCSD(T) at 100 highest saddles whose O–O is over 1.7 Å, by up to 49, but on average level with it at 292 shorter ones. So a barrier with a long O–O is probably too high, and its choice between two mechanisms with unlike O–O lengths is unreliable.", "The products' complex is the lowest oxidised form that was found, which may lie further steps beyond the last saddle.", "The etchant's parts start together, and the cost of bringing them together from a dilute bath is left out."], "members": [{"member": "SiH₂(OH)–SiH₃", "note": "Oxidation in several steps. Its zero leaves out the coming together of Cl⁻, H₃O⁺ and H₂O₂ from a dilute bath, whose free energy is +42 kJ/mol by ωB97M-V at 1 mol/L, from three waters round each.", "ωB97M-V": 93.2, "PBE0-D3(BJ)": 81.9, "r²SCAN-D4": 49.8, "LC-ωPBE-D3(BJ)": 112.5, "CCSD(T)": 89.7, "ωB97M-V in C-PCM": 91.2}, {"member": "SiH₂(OH)–BH₃⁻", "note": "Oxidation in one step. Its zero leaves out the coming together of Cl⁻, H₃O⁺ and H₂O₂ from a dilute bath, whose free energy is +42 kJ/mol by ωB97M-V at 1 mol/L, from three waters round each. Its record lists a doubt.", "ωB97M-V": 118.3, "PBE0-D3(BJ)": 97.9, "r²SCAN-D4": 69.7, "LC-ωPBE-D3(BJ)": 136.0, "CCSD(T)": 114.6, "ωB97M-V in C-PCM": 125.6}, {"member": "SiH₂(OH)–PH₂", "note": "Oxidation in several steps. Its zero leaves out the coming together of Cl⁻, H₃O⁺ and H₂O₂ from a dilute bath, whose free energy is +42 kJ/mol by ωB97M-V at 1 mol/L, from three waters round each.", "ωB97M-V": 98.8, "PBE0-D3(BJ)": 82.2, "LC-ωPBE-D3(BJ)": 113.5, "CCSD(T)": 87.0, "ωB97M-V in C-PCM": 98.6}, {"member": "SiH₂(OH)–AsH₂", "note": "Oxidation in several steps. Its zero leaves out the coming together of Cl⁻, H₃O⁺ and H₂O₂ from a dilute bath, whose free energy is +42 kJ/mol by ωB97M-V at 1 mol/L, from three waters round each.", "ωB97M-V": 89.1, "PBE0-D3(BJ)": 76.8, "r²SCAN-D4": 52.6, "LC-ωPBE-D3(BJ)": 101.9, "ωB97M-V in C-PCM": 83.3}, {"member": "SiH₂(OH)–SbH₂", "note": "Oxidation in several steps. Its zero leaves out the coming together of Cl⁻, H₃O⁺ and H₂O₂ from a dilute bath, whose free energy is +42 kJ/mol by ωB97M-V at 1 mol/L, from three waters round each.", "ωB97M-V": 95.7, "PBE0-D3(BJ)": 78.9, "LC-ωPBE-D3(BJ)": 113.6, "ωB97M-V in C-PCM": 95.6}]}, {"quantity": "the path's highest free energy above the separate reactants at 25 °C, in kJ/mol", "methods_and_checks": ["Each cluster is a free molecule, whose name gives the bond that breaks after a dash, or as atoms 1 and 2 of its SMILES, and one step's rate isn't a film's etch rate. The functionals' values are def2-TZVPD single points by PySCF 2.15.1, in SMD water unless another continuum is named, on B3LYP-D4's structures, which a learned potential proposed, and with B3LYP-D4's vibrations. Any CCSD(T) is Psi4 1.11's DLPNO, with MP2's correction to the basis limit and ωB97M-V's solvation. The separate reactants are the cluster alone, and the etchant with its waters, each at 1 mol/L but for water, which is pure. Every method's barrier is along the path whose top is the lowest found by ωB97M-V, though it may start from a minimum beside that path, and every method's highest free energy is on that same path, which needn't be the lowest by the other methods. These calculations missed their check against measurements. ωB97M-V's barriers are 13 kJ/mol (17%) off on average for molecules in water, and order 49 of 53 clearly different pairs rightly, but its differences are about as far off as the measured ones are large. Against films' etch rates it's 27 kJ/mol (30%) off for Si, Ge and their compounds, and 44 (54%) too low for metals' oxides. It orders only 24 of 35 clear pairs of films rightly, and wrongly makes nitride faster than silica in dilute HF, and Ge slower than Si in H₂O₂.", "In our oxidations by peroxides, ωB97M-V is on average 14 kJ/mol (about 12% of the barrier) above CCSD(T) at 100 highest saddles whose O–O is over 1.7 Å, by up to 49, but on average level with it at 292 shorter ones. So a barrier with a long O–O is probably too high, and its choice between two mechanisms with unlike O–O lengths is unreliable.", "The products' complex is the lowest oxidised form that was found, which may lie further steps beyond the last saddle.", "The etchant's parts start together, and the cost of bringing them together from a dilute bath is left out."], "members": [{"member": "SiH₂(OH)–SiH₃", "ωB97M-V": 93.2, "PBE0-D3(BJ)": 81.9, "r²SCAN-D4": 49.8, "LC-ωPBE-D3(BJ)": 112.5, "CCSD(T)": 89.7, "ωB97M-V in C-PCM": 91.2}, {"member": "SiH₂(OH)–BH₃⁻", "ωB97M-V": 110.2, "PBE0-D3(BJ)": 93.4, "r²SCAN-D4": 58.1, "LC-ωPBE-D3(BJ)": 131.8, "CCSD(T)": 100.5, "ωB97M-V in C-PCM": 98.4}, {"member": "SiH₂(OH)–PH₂", "ωB97M-V": 98.8, "PBE0-D3(BJ)": 82.2, "LC-ωPBE-D3(BJ)": 113.5, "CCSD(T)": 87.0, "ωB97M-V in C-PCM": 98.6}, {"member": "SiH₂(OH)–AsH₂", "ωB97M-V": 89.1, "PBE0-D3(BJ)": 76.8, "r²SCAN-D4": 52.6, "LC-ωPBE-D3(BJ)": 101.9, "ωB97M-V in C-PCM": 83.3}, {"member": "SiH₂(OH)–SbH₂", "ωB97M-V": 95.7, "PBE0-D3(BJ)": 78.9, "LC-ωPBE-D3(BJ)": 113.6, "ωB97M-V in C-PCM": 95.6}]}]}